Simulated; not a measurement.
{"formula": "CaAg2F8", "space_group": "P4/mcc", "property": "magnetic ground state among collinear orders", "method": {"name": "r²SCAN", "program": "dft", "known_error": "On insulators without a U in our tests, it told rightly whether a magnet has a net moment or is an antiferromagnet in 124 of 135, missed measured ordered moments by 0.4 μB on average, and gave an order to 9 of 22 that really have none. Its competing phases and elements may have used one too. Put on one zero, their energies agreed within 0.13 meV per atom in nine of ten, but about one magnetic run in fifty ended in another state."}, "notes": ["In our tests on oxides and fluorides of Cu or Ag that is beyond divalent, the gap in r²SCAN was typically 45 to 65% narrower than HSE06's, which may itself be too wide."], "values": {"magnetic_order": "none", "kind_of_order_is_decided_in_this_method": true, "net_moment_μB_per_formula_unit": 0.0}, "structure": {"cell": {"a": 5.583, "c": 10.602}, "sites": [["Ag", "4e", 0, 0.5, 0], ["Ca", "2a", 0, 0, 0.25], ["F", "16n", 0.1594, 0.3081, 0.1251]], "relaxed_in": "r²SCAN", "starting_structure": "a guess, made by putting other elements into another crystal's structure, and relaxing or resizing it with learned potentials"}, "ground_state": {"method": "r²SCAN", "program": "dft", "energy_above_hull_meV_per_atom": 0}, "notes_on_the_results": {"notes": ["No moments survive from a start with parallel spins."]}}